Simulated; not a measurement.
{"subject": "Diffusion of Ti along the coincidence interface of Rh(111) with Ti-terminated TiN(111)", "series": ["Solutes and the host's own atoms diffusing along the coincidence interface of Rh(111) with Ti-terminated TiN(111), in which the moving element changes", "Diffusion of Ti along interfaces of Rh (fcc), in which the liner or cap changes"], "method": "Plane-wave PAW r²SCAN, at a cutoff of 510 eV, with no spin–orbit coupling, zero-point energy, tunnelling or entropy. The periodic cell has 187 sites and one defect, 10.7 Å from its images. Its size is fixed, as are the atoms at its second interface, 13.2 Å away through the Rh and 9.4 Å on the other side. The perfect crystal's cell has 108 sites, and meshes that are about as dense. A learned potential proposed the defect's forms and the hops between them, some of several atoms at once, from 4.5 Å into the Rh, where heights are negative, to 1.0 Å beyond the interface. The guest wasn't tried on the sites of the TiN or inside that, where it may lie lower. An optimiser of ours then relaxed on r²SCAN's forces the forms that might be lowest, and the forms and saddles of the lowest routes, aiming at 0.03 eV/Å, on 4 k-points and with a Gaussian smearing of 0.25 eV. Those runs had no spin. It passed by those of the host's hops that the potential, corrected by the case's DFT results, put about 0.3 eV or more under their route's top. Hops in which atoms pass from site to site in a ring round the cell were left out. Each relaxed hop was traced from end to end, in steps that move no atom by more than about 1 Å, so a short one may have no points but its ends and its top. No frequencies were calculated. Each energy is a single point on 25 k-points, with a search for lower electronic states, extrapolated from a smearing of 0.15 eV. There the program solves a few k-points and interpolates to the rest, and the search's trials take a coarser mesh. The other methods are such single points on r²SCAN's deciding structures, on 25 k-points, scaled to their own volume of Rh: PBEsol (480 eV, lengths × 0.9943) and RPBE (480 eV, lengths × 1.0142). Lengths, charges and moments are r²SCAN's. A route is a chain of hops that carries Ti on without end, at least partly along the named direction, and its migration barrier is its highest point over that defect's lowest form. A guest and its vacancy or extra atom travel together, within about half the cell's width, so routes on which they part are left out. Each activation energy counts from the lowest state in its own cell, so where the interface binds the mover it can have a higher one than the crystal and still carry more. An activation energy adds the cost of forming that defect from the lowest state of Ti in the same cell, with the host's atoms taken from or given to the perfect crystal.", "known_errors": "In random cases without a gap, a second search, twice as hard and on another potential, changed the easiest direction's value by 0.03 eV on average (2% of the mean value), and by over 0.1 eV in 4 of 32, and the other direction's by 0.02 eV on average (1% of the mean value), and by over 0.1 eV in 3 of 32. In tests, mostly of metals' grain boundaries, a new search in a cell of about twice the area changed the easiest direction's value by 0.15 eV on average (8% of the mean value), and by over 0.1 eV in 7 of 12, and the other direction's by 0.13 eV on average (6% of the mean value), and by over 0.1 eV in 3 of 11. One ordered boundary or interface at 0 K isn't a real one, which is more disordered and has many routes.", "lab_check": "This sort missed its lab check, of activation energies along wires' interfaces. Differences between liners or caps were off by 0.39 eV, or 128% of their measured size. Real liners and caps are often amorphous, and ours are crystals.", "clean_interface": {"method": "r²SCAN", "surface_cells_of_wire_and_partner": [16, 13], "angle_between_their_shortest_lattice_vectors_deg": 13.9, "wire_strain_percent": 0, "partner_principal_strains_percent": [-0.4, -0.4], "wire_thickness_A": 13.2, "partner_thickness_A": 9.4, "wire_atoms_in_a_full_layer": 16, "wire_atoms_added_at_the_interface": 0, "wires_outer_layers": [{"atoms": 16, "spacing_from_the_partners_first_layer_A": 2.15}], "pairs_across_the_interface": {"Rh-N": {"shortest_A": 3.32}, "Rh-Ti": {"shortest_A": 2.34, "within_3.62_A": {"pairs_per_nm2": 54.0, "mean_A": 2.91}}}, "work_of_separation_J_m2": 5.56, "work_of_parting_one_layer_within_the_wire_J_m2": 3.4, "found_by": "learned potentials' searches over translations and the number of the wire's atoms, with the lowest forms relaxed in r²SCAN. The orientation and termination were chosen, and the interface was kept sharp."}, "doubts": ["Some of these results are doubtful; see the notes after them."], "in_the_perfect_crystal": [{"defect": "Ti on a site", "searched": {"PET-MAD": {"starts": 5, "forms": 1}, "r²SCAN": {"forms": 1}}, "forms": [{"form": "A", "Ti": {"neighbours_A": {"Rh": [2.67, 2.67, 2.67, 2.67, 2.67, 2.67, 2.67, 2.68, 2.68, 2.68, 2.68, 2.68]}, "next_atom_beyond_those_A": 3.79, "Voronoi_volume_A3": 13.5, "from_the_nearest_Rh_site_A": 0.0, "Bader_charge_e": 1.56}, "over_the_lowest_form_eV": {"r²SCAN": 0.0}}], "lowest_form_over_the_lowest_state_of_Ti_here_eV": {"r²SCAN": 0.0, "PBEsol": 0.0, "RPBE": 0.0}}, {"defect": "Ti in place of Rh, with one Rh vacancy", "searched": {"PET-MAD": {"starts": 20, "forms": 6, "paths": 15}, "r²SCAN": {"forms": 5, "paths": 3, "further_tops_looked_at": 3}}, "forms": [{"form": "A", "Ti": {"neighbours_A": {"Rh": [2.65, 2.65, 2.65, 2.65, 2.68, 2.68, 2.68, 2.69, 2.7, 2.7, 2.7, 2.74]}, "next_atom_beyond_those_A": 3.75, "Voronoi_volume_A3": 13.6, "from_the_nearest_Rh_site_A": 0.05, "Bader_charge_e": 1.56}, "emptiest_Rh_site_before_it_was_emptied": {"neighbours_A": {"Rh": [2.69, 2.69, 2.69, 2.69, 2.69, 2.69, 2.69, 2.69, 2.69, 2.69, 2.69, 2.69]}, "next_atom_beyond_those_A": 3.8, "Voronoi_volume_A3": 13.7}, "nearest_atom_to_that_site_now_A": 2.64, "Ti_to_that_A": 5.32, "over_the_lowest_form_eV": {"r²SCAN": 0.0}}, {"form": "B", "Ti": {"neighbours_A": {"Rh": [2.67, 2.67, 2.67, 2.67, 2.68, 2.68, 2.68, 2.68, 2.68, 2.68, 2.68, 2.68]}, "next_atom_beyond_those_A": 3.79, "Voronoi_volume_A3": 13.6, "from_the_nearest_Rh_site_A": 0.0, "Bader_charge_e": 1.56}, "emptiest_Rh_site_before_it_was_emptied": {"neighbours_A": {"Rh": [2.69, 2.69, 2.69, 2.69, 2.69, 2.69, 2.69, 2.69, 2.69, 2.69, 2.69, 2.69]}, "next_atom_beyond_those_A": 3.8, "Voronoi_volume_A3": 13.7}, "nearest_atom_to_that_site_now_A": 2.63, "Ti_to_that_A": 7.11, "over_the_lowest_form_eV": {"r²SCAN": 0.05}}, {"form": "C", "Ti": {"neighbours_A": {"Rh": [2.61, 2.62, 2.62, 2.62, 2.67, 2.67, 2.72, 2.72, 2.72, 2.72, 2.76]}, "next_atom_beyond_those_A": 3.69, "Voronoi_volume_A3": 14.6, "from_the_nearest_Rh_site_A": 0.1, "Bader_charge_e": 1.55}, "emptiest_Rh_site_before_it_was_emptied": {"neighbours_A": {"Rh": [2.69, 2.69, 2.69, 2.69, 2.69, 2.69, 2.69, 2.69, 2.69, 2.69, 2.69, 2.69]}, "next_atom_beyond_those_A": 3.8, "Voronoi_volume_A3": 13.7}, "nearest_atom_to_that_site_now_A": 2.59, "Ti_to_that_A": 2.59, "over_the_lowest_form_eV": {"r²SCAN": 0.17}}], "lowest_form_over_the_lowest_state_of_Ti_here_eV": {"r²SCAN": 1.72, "PBEsol": 1.97, "RPBE": 1.62}, "main_hops": [{"hop": 1, "between_forms": ["C", "C"], "atoms_that_move_A": [["Ti", 2.49]], "Ti_at_the_top": {"neighbours_A": {"Rh": [2.4, 2.41, 2.41, 2.41]}, "next_atom_beyond_those_A": 2.93, "Voronoi_volume_A3": 16.9, "Bader_charge_e": 1.55}, "top_over_its_two_ends_eV": {"r²SCAN": [1.1, 1.1]}, "top_over_the_lowest_form_eV": {"r²SCAN": 1.27}}, {"hop": 2, "between_forms": ["C", "C"], "atoms_that_move_A": [["Rh", 2.62]], "Rh_at_the_top": {"neighbours_A": {"Ti": [2.34], "Rh": [2.47, 2.49, 2.57, 2.81, 2.82, 3.02, 3.02]}, "next_atom_beyond_those_A": 3.42, "Voronoi_volume_A3": 17.2, "Bader_charge_e": -0.13}, "top_over_its_two_ends_eV": {"r²SCAN": [1.83, 1.83]}, "top_over_the_lowest_form_eV": {"r²SCAN": 2.0}}], "lowest_route_in_any_direction": {"hops_in_a_repeat": 4, "repeat_A": 2.69, "highest_hop": 2, "migration_barrier_eV": {"r²SCAN": 2.0, "PBEsol": 2.11, "RPBE": 1.84}}}, {"defect": "Ti as an interstitial, or on a site beside an interstitial Rh atom", "not_calculated": "The learned potential put this defect's forms, and any routes that it found, over 1 eV above another's."}], "at_the_interface": [{"defect": "Ti on a site", "searched": {"PET-MAD": {"starts": 28, "forms": 12}, "r²SCAN": {"forms": 5}}, "forms": [{"form": "A", "Ti": {"height_A": -3.3, "neighbours_A": {"Rh": [2.65, 2.66, 2.66, 2.66, 2.66, 2.68, 2.68, 2.69, 2.7, 2.7, 2.76, 2.78]}, "next_atom_beyond_those_A": 3.78, "Voronoi_volume_A3": 13.8, "from_the_nearest_Rh_site_A": 0.03, "Bader_charge_e": 1.54}, "over_the_lowest_form_eV": {"r²SCAN": 0.0}}, {"form": "B", "Ti": {"height_A": -3.29, "neighbours_A": {"Rh": [2.65, 2.65, 2.66, 2.67, 2.69, 2.69, 2.69, 2.7, 2.71, 2.72, 2.76, 2.77]}, "next_atom_beyond_those_A": 3.72, "Voronoi_volume_A3": 13.9, "from_the_nearest_Rh_site_A": 0.03, "Bader_charge_e": 1.54}, "over_the_lowest_form_eV": {"r²SCAN": 0.03}}, {"form": "C", "Ti": {"height_A": -3.33, "neighbours_A": {"Rh": [2.63, 2.63, 2.63, 2.67, 2.67, 2.68, 2.68, 2.68, 2.71, 2.72, 2.74, 2.81]}, "next_atom_beyond_those_A": 3.76, "Voronoi_volume_A3": 13.7, "from_the_nearest_Rh_site_A": 0.02, "Bader_charge_e": 1.54}, "over_the_lowest_form_eV": {"r²SCAN": 0.07}}], "lowest_form_over_the_lowest_state_of_Ti_here_eV": {"r²SCAN": 0.0, "PBEsol": 0.0, "RPBE": 0.0}}, {"defect": "Ti in place of Rh, with one Rh vacancy", "searched": {"PET-MAD": {"starts": 292, "forms": 286, "paths": 708}, "r²SCAN": {"forms": 45, "paths": 23, "further_tops_looked_at": 16}}, "forms": [{"form": "A", "Ti": {"height_A": -3.29, "neighbours_A": {"Rh": [2.64, 2.66, 2.67, 2.68, 2.68, 2.69, 2.69, 2.71, 2.72, 2.73, 2.76, 2.77]}, "next_atom_beyond_those_A": 3.73, "Voronoi_volume_A3": 13.9, "from_the_nearest_Rh_site_A": 0.03, "Bader_charge_e": 1.56}, "emptiest_Rh_site_before_it_was_emptied": {"height_A": -3.38, "neighbours_A": {"Rh": [2.65, 2.65, 2.65, 2.68, 2.68, 2.68, 2.69, 2.69, 2.69, 2.71, 2.71, 2.71]}, "next_atom_beyond_those_A": 3.77, "Voronoi_volume_A3": 13.7}, "nearest_atom_to_that_site_now_A": 2.55, "Ti_to_that_A": 5.34, "over_the_lowest_form_eV": {"r²SCAN": 0.0}}, {"form": "B", "Ti": {"height_A": -3.31, "neighbours_A": {"Rh": [2.61, 2.64, 2.66, 2.67, 2.7, 2.71, 2.72, 2.73, 2.73, 2.78, 2.79]}, "next_atom_beyond_those_A": 3.7, "Voronoi_volume_A3": 15.2, "from_the_nearest_Rh_site_A": 0.06, "Bader_charge_e": 1.54}, "emptiest_Rh_site_before_it_was_emptied": {"height_A": -3.31, "neighbours_A": {"Rh": [2.66, 2.67, 2.67, 2.68, 2.69, 2.69, 2.69, 2.7, 2.72, 2.73, 2.77, 2.79]}, "next_atom_beyond_those_A": 3.75, "Voronoi_volume_A3": 14.0}, "nearest_atom_to_that_site_now_A": 2.58, "Ti_to_that_A": 2.61, "over_the_lowest_form_eV": {"r²SCAN": 0.56}}, {"form": "C", "Ti": {"height_A": -3.29, "neighbours_A": {"Rh": [2.63, 2.64, 2.67, 2.69, 2.7, 2.71, 2.72, 2.73, 2.73, 2.74, 2.77]}, "next_atom_beyond_those_A": 3.63, "Voronoi_volume_A3": 15.2, "from_the_nearest_Rh_site_A": 0.11, "Bader_charge_e": 1.54}, "emptiest_Rh_site_before_it_was_emptied": {"height_A": -3.31, "neighbours_A": {"Rh": [2.66, 2.67, 2.69, 2.69, 2.69, 2.69, 2.7, 2.72, 2.73, 2.73, 2.76, 2.77]}, "next_atom_beyond_those_A": 3.78, "Voronoi_volume_A3": 14.0}, "nearest_atom_to_that_site_now_A": 2.56, "Ti_to_that_A": 2.56, "over_the_lowest_form_eV": {"r²SCAN": 0.6}}, {"form": "D", "Ti": {"height_A": -3.27, "neighbours_A": {"Rh": [2.66, 2.66, 2.67, 2.68, 2.69, 2.69, 2.7, 2.7, 2.71, 2.73, 2.74, 2.75]}, "next_atom_beyond_those_A": 3.7, "Voronoi_volume_A3": 13.9, "from_the_nearest_Rh_site_A": 0.12, "Bader_charge_e": 1.54}, "emptiest_Rh_site_before_it_was_emptied": {"height_A": -1.07, "neighbours_A": {"Ti": [2.37, 3.02, 3.06], "Rh": [2.62, 2.66, 2.67, 2.71, 2.73, 2.73, 2.73, 2.74, 2.79]}, "next_atom_beyond_those_A": 3.62, "Voronoi_volume_A3": 14.1}, "nearest_atom_to_that_site_now_A": 2.21, "Ti_to_that_A": 6.41, "over_the_lowest_form_eV": {"r²SCAN": 0.68}}, {"form": "E", "Ti": {"height_A": -3.29, "neighbours_A": {"Rh": [2.65, 2.65, 2.67, 2.67, 2.68, 2.68, 2.7, 2.7, 2.72, 2.72, 2.76, 2.77]}, "next_atom_beyond_those_A": 3.72, "Voronoi_volume_A3": 13.9, "from_the_nearest_Rh_site_A": 0.04, "Bader_charge_e": 1.54}, "emptiest_Rh_site_before_it_was_emptied": {"height_A": -1.02, "neighbours_A": {"Ti": [2.6, 2.61, 2.97], "Rh": [2.62, 2.65, 2.65, 2.67, 2.71, 2.76, 2.77, 2.79, 2.8]}, "next_atom_beyond_those_A": 3.53, "Voronoi_volume_A3": 14.1}, "nearest_atom_to_that_site_now_A": 2.51, "Ti_to_that_A": 4.65, "over_the_lowest_form_eV": {"r²SCAN": 1.03}}], "lowest_form_over_the_lowest_state_of_Ti_here_eV": {"r²SCAN": 1.28, "PBEsol": 1.53, "RPBE": 1.23}, "main_hops": [{"hop": 1, "between_forms": ["C", "B"], "atoms_that_move_A": [["Ti", 2.5]], "Ti_at_the_top": {"height_A": -3.3, "neighbours_A": {"Rh": [2.4, 2.42, 2.45, 2.52]}, "next_atom_beyond_those_A": 2.93, "Voronoi_volume_A3": 17.4, "Bader_charge_e": 1.54}, "top_over_its_two_ends_eV": {"r²SCAN": [0.95, 0.99]}, "top_over_the_lowest_form_eV": {"r²SCAN": 1.55}}, {"hop": 2, "between_forms": ["one that isn't listed", "one that isn't listed"], "atoms_that_move_A": [["Rh", 2.78]], "Rh_at_the_top": {"height_A": -2.24, "neighbours_A": {"Rh": [2.5, 2.5, 2.52, 2.53, 2.77, 2.81, 2.94], "Ti": [2.87]}, "next_atom_beyond_those_A": 3.22, "Voronoi_volume_A3": 17.0, "Bader_charge_e": -0.14}, "top_over_the_lowest_form_eV": {"r²SCAN": 1.98}}, {"hop": 3, "between_forms": ["one that isn't listed", "one that isn't listed"], "atoms_that_move_A": [["Rh", 2.73]], "Rh_at_the_top": {"height_A": -0.86, "neighbours_A": {"Ti": [2.4, 2.47], "Rh": [2.48, 2.55, 2.64]}, "next_atom_beyond_those_A": 3.08, "Voronoi_volume_A3": 17.2, "Bader_charge_e": -0.69}, "top_over_the_lowest_form_eV": {"r²SCAN": 1.98}}, {"hop": 4, "between_forms": ["E", "one that isn't listed"], "atoms_that_move_A": [["Rh", 2.39]], "Rh_at_the_top": {"height_A": -0.88, "neighbours_A": {"Ti": [2.42, 2.55], "Rh": [2.55, 2.6, 2.62]}, "next_atom_beyond_those_A": 2.9, "Voronoi_volume_A3": 17.5, "Bader_charge_e": -0.69}, "top_over_the_lowest_form_eV": {"r²SCAN": 2.03}}, {"hop": 5, "between_forms": ["E", "D"], "atoms_that_move_A": [["Rh", 2.57]], "Rh_at_the_top": {"height_A": -0.88, "neighbours_A": {"Ti": [2.45, 2.53, 2.74], "Rh": [2.5, 2.53, 2.62]}, "next_atom_beyond_those_A": 3.08, "Voronoi_volume_A3": 17.0, "Bader_charge_e": -0.66}, "top_over_its_two_ends_eV": {"r²SCAN": [1.03, 1.38]}, "top_over_the_lowest_form_eV": {"r²SCAN": 2.06}}], "lowest_route_along_[-101]": {"hops_in_a_repeat": 56, "repeat_A": {"[-101]": 5.38, "[1-21]": 9.31}, "highest_hop": 5, "migration_barrier_eV": {"r²SCAN": 2.06, "PBEsol": 2.01, "RPBE": 1.84}}, "lowest_route_along_[1-21]": {"hops_in_a_repeat": 56, "repeat_A": {"[-101]": 5.38, "[1-21]": 9.31}, "highest_hop": 5, "migration_barrier_eV": {"r²SCAN": 2.06, "PBEsol": 2.01, "RPBE": 1.84}}}, {"defect": "Ti as an interstitial, or on a site beside an interstitial Rh atom", "not_calculated": "The learned potential put this defect's forms, and any routes that it found, over 1 eV above another's."}], "result": {"in the perfect crystal": {"carried_in_r²SCAN_by": "Ti in place of Rh, with one Rh vacancy", "activation_energy_eV": {"r²SCAN": 3.72, "PBEsol": 4.07, "RPBE": 3.46}}, "along [-101]": {"carried_in_r²SCAN_by": "Ti in place of Rh, with one Rh vacancy", "activation_energy_eV": {"r²SCAN": 3.33, "PBEsol": 3.54, "RPBE": 3.07}}, "along [1-21]": {"carried_in_r²SCAN_by": "Ti in place of Rh, with one Rh vacancy", "activation_energy_eV": {"r²SCAN": 3.33, "PBEsol": 3.54, "RPBE": 3.07}}, "segregation_energy_eV_negative_if_bound": {"r²SCAN": 0.18, "PBEsol": 0.11, "RPBE": 0.13}, "easiest_top_over_the_lowest_state_in_the_perfect_crystal_eV": {"r²SCAN": 3.51, "PBEsol": 3.64, "RPBE": 3.2}, "easiest_direction_less_the_perfect_crystal_eV": {"r²SCAN": -0.39, "PBEsol": -0.54, "RPBE": -0.39}, "agreement": "The methods agree on the sign. In r²SCAN, PBEsol and RPBE the activation energy is lower along the interface. They span 0.15 eV, or 28% of the largest.", "with_the_segregation_energy_counted": {"about": "That difference plus the segregation energy is the change in the activation energy of the flux of Ti, while it's dilute and in equilibrium with the perfect crystal. A strongly bound one soon fills its sites, and then gains less.", "easiest_direction_less_the_perfect_crystal_eV": {"r²SCAN": -0.21, "PBEsol": -0.43, "RPBE": -0.26}, "agreement": "The methods agree on the sign. In r²SCAN, PBEsol and RPBE that flux has a lower activation energy along the interface. They span 0.22 eV, or 51% of the largest."}, "log10_rates": {"about": "The common logarithm of (kT/h) exp(−E/kT), per second, with that activation energy as E. The prefactor is assumed, and entropies and correlation are left out, so it may be off by a few powers of ten.", "at_100_C": {"easiest direction": {"r²SCAN": -32.1, "PBEsol": -34.9, "RPBE": -28.6, "spread": 6.3}, "perfect crystal": {"r²SCAN": -37.4, "PBEsol": -42.1, "RPBE": -33.8, "spread": 8.3}}, "at_400_C": {"easiest direction": {"r²SCAN": -11.8, "PBEsol": -13.4, "RPBE": -9.8, "spread": 3.6}, "perfect crystal": {"r²SCAN": -14.7, "PBEsol": -17.3, "RPBE": -12.8, "spread": 4.5}}}}, "structures": {"of": "Ti in place of Rh, with one Rh vacancy, at the interface, relaxed in r²SCAN", "cell_A": [[10.7495, 0.0, 0.0], [-5.3747, 9.3093, 0.0], [5.3747, -3.1031, 22.6404]], "interface_at_z_A": 11.32, "symbols": "N N N N N N N N N N N N N Ti Ti Ti Ti Ti Ti Ti Ti Ti Ti Ti Ti Ti Rh Rh Rh Rh Rh Rh Rh Rh Rh Rh Rh Rh Rh Rh Rh Rh Ti Ti Ti Ti Ti Ti Ti Ti Ti Ti Ti Ti Ti N N N N N N N N N N N N N Ti Ti Ti Ti Ti Ti Ti Ti Ti Ti Ti Ti Ti N N N N N N N N N N N N N Ti Ti Ti Ti Ti Ti Ti Ti Ti Ti Ti Ti Ti Rh Rh Rh Rh Rh Rh Rh Rh Rh Rh Rh Rh Rh Rh Rh Rh Rh Rh Rh Rh Rh Rh Rh Rh Rh Rh Rh Rh Rh Rh Rh Rh Rh Rh Rh Rh Rh Rh Rh Rh Rh Rh Rh Rh Rh Rh Rh Rh Rh Rh Rh Rh Rh Rh Rh Rh Rh Rh Rh Rh Rh Rh Rh Rh Rh Rh Rh Rh Rh Rh Rh Rh Rh Rh Rh Rh Rh Rh Ti", "lowest_form_A": [[9.93, 3.37, 18.46], [12.0, 1.18, 18.49], [2.04, 4.05, 18.47], [14.06, -0.97, 18.46], [4.16, 1.89, 18.52], [4.92, 4.77, 18.52], [-0.01, 6.21, 18.44], [6.21, -0.24, 18.47], [7.03, 2.67, 18.52], [7.85, 5.52, 18.47], [8.24, -2.38, 18.46], [9.1, 0.5, 18.49], [11.13, -1.67, 18.49], [8.7, 2.19, 19.66], [10.74, 0.0, 19.64], [11.54, 2.84, 19.67], [12.8, -2.11, 19.67], [2.91, 0.68, 19.66], [3.64, 3.53, 19.66], [9.51, 5.06, 19.66], [4.99, -1.45, 19.66], [5.87, 1.4, 19.66], [6.59, 4.39, 19.66], [1.61, 5.72, 19.66], [7.88, -0.72, 19.67], [4.5, 6.45, 19.66], [-0.01, 6.21, 21.76], [3.95, -0.75, 21.79], [2.63, 1.65, 21.8], [1.39, 3.95, 21.79], [2.73, 6.26, 21.79], [6.63, -0.76, 21.79], [5.28, 1.58, 21.92], [4.09, 3.95, 21.92], [5.47, 6.21, 21.8], [9.43, -0.79, 21.76], [8.0, 1.46, 21.8], [6.73, 3.8, 21.92], [8.09, 6.13, 21.79], [12.08, -0.73, 21.76], [10.71, 1.54, 21.76], [9.42, 3.81, 21.79], [7.4, 7.14, 12.39], [9.49, 4.92, 12.34], [4.88, -1.37, 12.35], [0.85, 2.86, 12.4], [1.73, 5.78, 12.35], [7.83, -0.67, 12.39], [2.84, 0.74, 12.39], [3.75, 3.6, 12.41], [4.57, 6.48, 12.39], [10.74, 0.0, 12.41], [5.76, 1.46, 12.41], [6.6, 4.26, 12.4], [8.68, 2.12, 12.38], [-1.67, 6.66, 13.51], [0.43, 4.55, 13.51], [1.21, 7.42, 13.51], [2.49, 2.4, 13.6], [3.31, 5.27, 13.58], [9.49, -1.17, 13.57], [4.52, 0.25, 13.57], [5.36, 3.11, 13.62], [6.18, 5.95, 13.59], [12.39, -0.49, 13.57], [7.42, 0.98, 13.6], [8.26, 3.81, 13.57], [10.35, 1.68, 13.57], [7.85, 5.49, 14.76], [9.92, 3.35, 14.76], [-0.01, 6.21, 14.71], [11.99, 1.19, 14.79], [2.06, 4.07, 14.76], [2.88, 6.94, 14.76], [3.29, -0.96, 14.76], [4.13, 1.91, 14.78], [4.94, 4.78, 14.79], [11.14, -1.67, 14.79], [6.19, -0.23, 14.77], [7.02, 2.64, 14.79], [9.09, 0.5, 14.79], [9.51, 5.02, 16.0], [11.58, 2.87, 16.02], [1.64, 5.74, 16.0], [2.89, 0.71, 16.03], [3.71, 3.58, 16.04], [4.53, 6.45, 16.03], [4.95, -1.43, 16.0], [5.78, 1.44, 16.04], [6.6, 4.31, 16.04], [12.8, -2.15, 16.02], [7.84, -0.7, 16.02], [8.68, 2.16, 16.03], [10.74, 0.01, 16.03], [8.26, 3.84, 17.28], [10.34, 1.68, 17.27], [0.41, 4.54, 17.27], [12.4, -0.49, 17.27], [2.48, 2.38, 17.28], [3.29, 5.25, 17.28], [9.09, 6.68, 17.27], [4.55, 0.24, 17.28], [5.37, 3.11, 17.32], [6.18, 5.98, 17.28], [6.6, -1.9, 17.27], [7.44, 0.97, 17.28], [9.49, -1.18, 17.27], [-4.03, 8.56, 1.43], [-0.03, 1.55, 1.43], [-1.39, 3.88, 1.45], [-2.69, 6.26, 1.44], [-1.33, 8.57, 1.45], [2.66, 1.56, 1.42], [1.3, 3.86, 1.44], [-0.0, 6.21, 1.49], [1.38, 8.51, 1.44], [5.39, 1.55, 1.41], [4.01, 3.87, 1.41], [2.7, 6.18, 1.45], [4.04, 8.52, 1.44], [8.06, 1.53, 1.41], [6.7, 3.9, 1.41], [5.38, 6.22, 1.41], [-2.68, 7.76, 3.61], [1.34, 0.79, 3.62], [-0.03, 3.11, 3.61], [-1.35, 5.44, 3.64], [0.0, 7.76, 3.64], [4.03, 0.79, 3.62], [2.68, 3.1, 3.62], [1.34, 5.42, 3.64], [2.69, 7.74, 3.64], [6.71, 0.78, 3.62], [5.38, 3.11, 3.58], [4.04, 5.42, 3.62], [5.38, 7.76, 3.62], [9.4, 0.77, 3.62], [8.04, 3.1, 3.62], [6.72, 5.44, 3.62], [-1.34, 6.98, 5.83], [2.69, 0.01, 5.82], [1.34, 2.31, 5.82], [-0.01, 4.67, 5.83], [1.32, 6.97, 5.85], [5.38, -0.0, 5.82], [4.02, 2.31, 5.83], [2.67, 4.64, 5.82], [4.03, 6.98, 5.82], [8.07, 0.01, 5.82], [6.71, 2.34, 5.81], [5.36, 4.65, 5.81], [6.72, 7.0, 5.81], [10.75, 0.0, 5.82], [9.41, 2.34, 5.8], [8.05, 4.67, 5.81], [1.34, 3.85, 7.98], [4.08, -0.76, 7.97], [2.69, 6.17, 7.98], [6.75, -0.76, 7.98], [5.39, 1.56, 8.01], [4.01, 3.84, 8.01], [5.36, 6.19, 8.02], [9.41, -0.79, 8.01], [8.06, 1.58, 8.01], [6.69, 3.89, 8.01], [8.03, 6.23, 7.97], [12.1, -0.74, 8.01], [10.74, 1.55, 8.0], [9.37, 3.9, 7.97], [1.25, 5.42, 10.05], [0.06, 7.68, 10.06], [4.13, 0.76, 10.28], [2.64, 3.06, 10.28], [3.98, 5.37, 10.28], [2.72, 7.68, 10.24], [6.79, 0.76, 10.3], [5.37, 3.1, 10.29], [6.71, 5.5, 10.28], [5.4, 7.78, 10.3], [9.41, 0.74, 10.3], [8.04, 3.18, 10.26], [-1.29, 5.53, 10.03], [-2.62, 7.84, 10.24], [1.31, 0.79, 10.29], [-0.08, 3.12, 10.24], [2.7, 1.53, 8.03]], "top_of_the_easiest_route_A": [[9.93, 3.37, 18.46], [12.0, 1.18, 18.49], [2.04, 4.05, 18.47], [14.06, -0.97, 18.46], [4.16, 1.89, 18.52], [4.92, 4.77, 18.52], [-0.01, 6.21, 18.44], [6.21, -0.24, 18.47], [7.03, 2.67, 18.52], [7.85, 5.52, 18.47], [8.24, -2.38, 18.46], [9.1, 0.5, 18.49], [11.13, -1.67, 18.49], [8.7, 2.19, 19.66], [10.74, 0.0, 19.64], [11.54, 2.84, 19.67], [12.8, -2.11, 19.67], [2.91, 0.68, 19.66], [3.64, 3.53, 19.66], [9.51, 5.06, 19.66], [4.99, -1.45, 19.66], [5.87, 1.4, 19.66], [6.59, 4.39, 19.66], [1.61, 5.72, 19.66], [7.88, -0.72, 19.67], [4.5, 6.45, 19.66], [-0.01, 6.21, 21.76], [3.95, -0.75, 21.79], [2.63, 1.65, 21.8], [1.39, 3.95, 21.79], [2.73, 6.26, 21.79], [6.63, -0.76, 21.79], [5.28, 1.58, 21.92], [4.09, 3.95, 21.92], [5.47, 6.21, 21.8], [9.43, -0.79, 21.76], [8.0, 1.46, 21.8], [6.73, 3.8, 21.92], [8.09, 6.13, 21.79], [12.08, -0.73, 21.76], [10.71, 1.54, 21.76], [9.42, 3.81, 21.79], [7.46, 7.08, 12.4], [9.53, 4.89, 12.39], [4.92, -1.49, 12.39], [0.86, 2.82, 12.42], [1.75, 5.69, 12.42], [7.86, -0.72, 12.24], [2.85, 0.68, 12.39], [3.76, 3.55, 12.42], [4.62, 6.4, 12.43], [10.73, -0.06, 12.33], [5.76, 1.42, 12.4], [6.62, 4.24, 12.41], [8.68, 2.1, 12.38], [-1.65, 6.61, 13.56], [0.46, 4.5, 13.55], [1.25, 7.37, 13.5], [2.5, 2.34, 13.59], [3.35, 5.22, 13.61], [9.5, -1.22, 13.57], [4.54, 0.19, 13.54], [5.38, 3.07, 13.61], [6.22, 5.92, 13.62], [12.39, -0.54, 13.55], [7.44, 0.93, 13.54], [8.28, 3.77, 13.59], [10.35, 1.62, 13.54], [7.86, 5.46, 14.78], [9.93, 3.31, 14.78], [0.01, 6.16, 14.75], [11.99, 1.14, 14.77], [2.09, 4.02, 14.79], [2.9, 6.92, 14.76], [3.31, -0.99, 14.77], [4.14, 1.86, 14.78], [4.97, 4.74, 14.8], [11.17, -1.7, 14.78], [6.21, -0.28, 14.73], [7.03, 2.6, 14.78], [9.09, 0.45, 14.75], [9.52, 4.99, 16.02], [11.59, 2.84, 16.02], [1.66, 5.72, 16.01], [2.9, 0.69, 16.03], [3.73, 3.56, 16.05], [4.54, 6.43, 16.03], [4.96, -1.45, 16.0], [5.79, 1.41, 16.03], [6.62, 4.28, 16.05], [12.81, -2.17, 16.02], [7.85, -0.72, 16.01], [8.69, 2.13, 16.02], [10.74, -0.02, 16.02], [8.27, 3.82, 17.29], [10.34, 1.67, 17.26], [0.42, 4.53, 17.28], [12.4, -0.5, 17.27], [2.48, 2.36, 17.28], [3.29, 5.25, 17.29], [9.09, 6.67, 17.27], [4.56, 0.23, 17.28], [5.37, 3.1, 17.32], [6.18, 5.97, 17.29], [6.6, -1.9, 17.27], [7.45, 0.96, 17.27], [9.49, -1.19, 17.26], [-4.05, 8.61, 1.43], [-0.05, 1.59, 1.42], [-1.41, 3.93, 1.45], [-2.71, 6.3, 1.44], [-1.35, 8.62, 1.45], [2.64, 1.61, 1.42], [1.28, 3.91, 1.44], [-0.02, 6.26, 1.49], [1.36, 8.56, 1.45], [5.36, 1.6, 1.41], [4.0, 3.92, 1.41], [2.69, 6.23, 1.46], [4.03, 8.57, 1.43], [8.04, 1.58, 1.41], [6.68, 3.95, 1.41], [5.36, 6.28, 1.42], [-2.72, 7.84, 3.61], [1.31, 0.87, 3.62], [-0.06, 3.19, 3.6], [-1.39, 5.51, 3.64], [-0.03, 7.84, 3.64], [3.99, 0.87, 3.63], [2.65, 3.19, 3.62], [1.31, 5.5, 3.64], [2.67, 7.83, 3.63], [6.68, 0.86, 3.62], [5.34, 3.2, 3.58], [4.01, 5.5, 3.62], [5.35, 7.84, 3.62], [9.37, 0.86, 3.62], [8.01, 3.19, 3.62], [6.68, 5.52, 3.62], [-1.41, 7.11, 5.81], [2.63, 0.12, 5.84], [1.31, 2.43, 5.83], [-0.05, 4.76, 5.81], [1.31, 7.08, 5.82], [5.33, 0.11, 5.81], [3.97, 2.42, 5.83], [2.64, 4.76, 5.84], [3.98, 7.09, 5.82], [8.03, 0.12, 5.8], [6.66, 2.45, 5.8], [5.31, 4.76, 5.82], [6.65, 7.1, 5.82], [10.72, 0.12, 5.81], [9.37, 2.45, 5.8], [8.0, 4.78, 5.82], [-0.06, 6.36, 7.97], [3.99, -0.61, 7.98], [1.28, 4.0, 8.01], [2.64, 6.35, 8.09], [6.7, -0.63, 7.96], [5.34, 1.69, 7.99], [3.96, 3.96, 8.0], [5.26, 6.34, 8.06], [9.36, -0.6, 7.97], [7.99, 1.72, 7.99], [6.63, 4.03, 8.01], [7.94, 6.38, 8.01], [12.02, -0.64, 8.05], [10.69, 1.7, 8.01], [9.32, 4.06, 7.99], [1.19, 5.56, 10.19], [0.06, 7.94, 10.12], [4.05, 0.92, 10.25], [2.5, 3.15, 10.31], [3.85, 5.33, 10.3], [3.97, 7.83, 10.44], [6.76, 0.9, 10.23], [5.32, 3.21, 10.3], [6.54, 5.73, 10.33], [9.33, 1.04, 10.2], [7.96, 3.39, 10.29], [-1.45, 5.73, 10.2], [-2.71, 8.03, 10.28], [1.18, 0.87, 10.29], [-0.14, 3.29, 10.28], [2.64, 1.67, 8.03]]}, "notes_on_the_results": {"doubts": ["For Ti in place of Rh, with one Rh vacancy, at the interface: the host can rebuild around it into a structure that is 0.62 eV lower in r²SCAN, at the relaxations' settings. That was set aside, so its forms here are only metastable, and a route through rebuilt ones might have a lower top."]}, "run_times": ["search for forms and paths on the learned potential PET-MAD, 22 runs (107 to 187 atoms): 2 to 2,741 s each on 8 vCPUs (AMD EPYC, Intel Xeon).", "search for forms and paths on the learned potential PET-MAD, 2 runs (186 to 188 atoms): 9,346 to 11,022 s each on 16 vCPUs (AMD EPYC).", "r²SCAN relaxations of forms, paths and saddles in the DFT code, 82 runs (186 to 187 atoms): 139 to 2,514 s each on 16 vCPUs (AMD EPYC, AMD EPYC 9755, Intel Xeon, Intel Xeon 6975P-C, Intel Xeon Platinum 8259CL, Intel Xeon Platinum 8488C).", "r²SCAN single point, with a search for lower electronic states, in the DFT code, 19 runs (107 to 187 atoms): 38 to 98 s each on one H100.", "PBEsol stresses of the perfect crystal, for its lattice, in the DFT code (1 atoms): 6 s on 16 vCPUs (AMD EPYC).", "PBEsol single point, with a search for lower electronic states, in the DFT code, 8 runs (107 to 187 atoms): 24 to 50 s each on one H100.", "RPBE stresses of the perfect crystal, for its lattice, in the DFT code (1 atoms): 5 s on 16 vCPUs (AMD EPYC).", "RPBE single point, with a search for lower electronic states, in the DFT code, 9 runs (107 to 187 atoms): 24 to 75 s each on one H100.", "r²SCAN single point, with a search for lower electronic states, in the DFT code (187 atoms): 116 s on one H200.", "PBEsol single point, with a search for lower electronic states, in the DFT code, 2 runs (108 to 187 atoms): 21 to 75 s each on one H200.", "r²SCAN relaxations of forms, paths and saddles in the DFT code, 8 runs (107 to 108 atoms): 411 to 1,270 s each on 8 vCPUs (Intel Xeon).", "r²SCAN single point, with a search for lower electronic states, in the DFT code (108 atoms): 483 s on 16 vCPUs (Intel Xeon 6975P-C).", "PBEsol single point, with a search for lower electronic states, in the DFT code (108 atoms): 128 s on 16 vCPUs (AMD EPYC).", "RPBE single point, with a search for lower electronic states, in the DFT code (108 atoms): 212 s on 16 vCPUs (AMD EPYC).", "RPBE single point, with a search for lower electronic states, in the DFT code (108 atoms): 22 s on one H200."]}